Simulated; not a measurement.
{"what": "One Ar atom of 35 eV hits Si₀.₅Ge₀.₅(100)-(2×1), with one Cl on each dimer atom, along the normal, as an ion from a plasma would", "aimed_at": "a point 0.1 Å from the highest atom, which is Cl", "series": "Other records change one of the energy, the projectile, the angle, the aim and the surface.", "method": "Born–Oppenheimer dynamics on r²SCAN forces from plane-wave PAW DFT in VASP, at a cutoff of 400 eV, with the PAW files Si_GW, Ge_d, H_GW, Cl_h and Ar_GW, the Γ point, Gaussian smearing of 0.08 eV and no dipole correction. Our script moved the atoms by velocity Verlet, with a varying time step. The slab was relaxed in r²SCAN, to forces of 0.04 eV/Å, and starts at rest, with no thermal or zero-point motion. The Ar arrives as a neutral atom with 35 eV far from the surface, and stands for an ion that has been neutralised on its way in. The atoms at the slab's back are on weak springs, with friction and a mass of at least 16 daltons, so that they take up the shock as a deep solid would. Atoms over 6.3 Å to the side of the first contact have a weaker friction, which takes up what would have spread sideways, unless the projectile has touched them or they're off their sites. Spin-polarised states are tried as atoms come loose. They're also tried every 70 steps while a bond is broken. From 169 fs on, up to 32 more trials come every four steps while a recoil of B, C, N, O, S, Se, Mo or W that has been torn from its bonds has no moment, or has come back with a high spin (when a lower one is tried), and up to 20 of them every ten steps while a bond is broken and there's no spin. A torn recoil counts as loose. If a trial's state is lower, and the atom or group that gains the moment is loose, that gets the difference back as motion, having been pulled back by too high a state. Otherwise the difference is lost. Whatever comes clear of the slab is taken out of the cell, and its energy is corrected for the rest of its way by calculating it and the slab apart. The run ends 60 fs after the last atom had 1 eV or was on its way out, or at a limit of time or steps. It goes on for up to 510 fs after the hardest collision while a halogen, or a projectile heavier than He, is driven in and most of the energy is potential, since it may then rebound. If a bond has changed, an atom other than H is over 2 Å from its place, or the slab has gained or lost an atom, it's then relaxed with its back held, which is a sudden quench.", "surface": "The slab was cut from the bulk crystal, with 7 atomic layers and an H-capped back. The lowest 2 layers and their H are held. The alloy is one random arrangement, with each layer half Ge and every dimer Si–Ge, whereas Ge gathers at a real face. For this impact it was repeated sideways, to 2 times the area. The cell is Ge₅₆Si₅₆Cl₁₆H₃₂, over 245 Å², and 11.2 Å thick. Here only 64 atoms count as its back, and the rest are free.", "known_errors": "This is one trajectory, and no yield or mean. The first collision changes smoothly with the aim and the energy, but what leaves and what damage stays can change wholly with a shift of a few tenths of an Å, as a real surface's vibrations would bring. The surface is undamaged, where one under a plasma is soon disordered. The electrons stay in their ground state, so an ion's neutralisation energy and any heating of the electrons are left out. The usual cells' sizes and frictions were tested with the learned potential NEP89 and a ZBL repulsion, on 780 impacts of Ar at 25 to 75 eV on 13 surfaces, against cells of about 800 to 1,500 atoms, which for the amorphous ones were wider but no deeper. The projectile's fate was the same in 97%, and the energy that it kept differed by a mean 0.4% of the impact's. Where either cell lost an atom off its top, both lost as many in about 70%. The counts of broken bonds differed by 28% of their mean. This sort of impact hasn't been checked against measurements.", "depths": "Depths count down from the host's top, which is the highest atom of its own elements in the slab at rest, outside any loose molecule, and are negative above that. Bonds are judged by distance.", "first_atoms_near_the_line_of_flight_in_r²SCAN": [{"atom": "Cl", "depth_Å": -2.04, "off_the_line_by_Å": 0.1, "bonded_to": "1 Ge", "its_shortest_bond_Å": 2.17, "Bader_charge_e": -0.52}, {"atom": "Ge", "depth_Å": 0.01, "off_the_line_by_Å": 0.75, "bonded_to": "2 Ge, 1 Si and 1 Cl", "its_shortest_bond_Å": 2.17, "Bader_charge_e": 0.43}, {"atom": "Ge", "depth_Å": 1.28, "off_the_line_by_Å": 1.86, "bonded_to": "1 Ge and 3 Si", "its_shortest_bond_Å": 2.39, "Bader_charge_e": -0.3}, {"atom": "Si", "depth_Å": 3.93, "off_the_line_by_Å": 2.0, "bonded_to": "3 Ge and 1 Si", "its_shortest_bond_Å": 2.37, "Bader_charge_e": 0.27}], "outcome_in_r²SCAN": "The Ar is reflected, and keeps 1.54 eV (4.4% of its energy). Nothing else leaves within 534 fs. Once relaxed, atoms of the slab that have moved by over 1 Å: 1 Ge, 1 Si and 4 Cl (the deepest began 4.1 Å beneath the host's top), of which 2 took a like atom's place. The furthest move is 4.06 Å. Bonds between its remaining atoms that are broken: 2 Ge–Si, 2 Ge–Ge, 2 Ge–Cl, 1 Si–Si and 1 Si–Cl. New ones: 5 Ge–Si, 3 Ge–Ge, 2 Si–Si, 2 Si–Cl and 1 Ge–Cl (2.05 to 2.86 Å).", "the_trajectory_in_r²SCAN": {"fs": 534, "steps": 208, "the_projectile's_greatest_depth_Å": -3.06, "its_closest_approaches_Å": {"Cl": 1.45, "Ge": 3.24}, "falls_to_a_lower_electronic_state": ["0.10 eV at 124 fs", "0.10 eV at 318 fs"], "what_came_clear": [{"what": "Ar", "through": "the top", "clear_after_fs": 127, "kinetic_energy_far_away_eV": 1.54, "degrees_from_the_normal": 34, "turned_by_degrees": 146, "cost_of_the_rest_of_its_way_when_taken_out_eV": 0.01}], "greatest_kinetic_energy_of_one_of_the_slab's_atoms_eV": {"Si": {"in_the_trajectory": 4.61, "from_a_head-on_collision_of_two_free_atoms": 33.94}, "Ge": {"in_the_trajectory": 19.85, "from_a_head-on_collision_of_two_free_atoms": 32.05}, "Cl": {"in_the_trajectory": 16.98, "from_a_head-on_collision_of_two_free_atoms": 34.88}}, "where_the_energy_is_at_the_end_eV": {"the_motion_of_all_that_left": 1.54, "the_motion_of_all_that_stayed": 8.83, "potential_energy": 15.19, "taken_up_by_friction": 9.66, "lost_in_changes_of_electronic_state": 0.2, "lost_by_the_total's_error": -0.4}, "some_steps": {"columns": ["fs", "the projectile's depth, Å", "its kinetic energy, eV", "its nearest atom, Å", "the slab's kinetic energy, eV", "the potential energy, eV"], "rows": [[1.0, -5.71, 35.01, "Cl 3.67", 0.0, -0.01], [6.0, -5.06, 34.93, "Cl 3.02", 0.0, 0.07], [11.0, -4.41, 33.94, "Cl 2.38", 0.01, 1.05], [16.2, -3.76, 27.34, "Cl 1.77", 0.43, 7.21], [21.4, -3.27, 9.86, "Cl 1.45", 6.49, 18.79], [25.9, -3.08, 1.0, "Cl 1.64", 17.6, 16.27], [53.5, -3.48, 1.55, "Cl 3.38", 28.45, 5.1], [75.4, -3.98, 1.56, "Cl 3.74", 18.75, 14.78], [99.5, -4.53, 1.55, "Cl 3.84", 18.12, 15.44], [123.8, -5.08, 1.55, "Cl 4.07", 13.46, 19.95], [165.8, null, null, null, 8.85, 23.27], [500.9, null, null, null, 8.57, 16.22]]}}, "the_hardest_collision": {"about": "The step with the greatest force on the projectile, before anything had left. Its potential energy counts from the slab at rest and the projectile far away, and is a single point in each method on r²SCAN's structures. ", "fs": 21.4, "depth_Å": -3.27, "nearest_atom": "Cl", "distance_Å": 1.45, "r²SCAN_force_eV_per_Å": 53.0, "the_projectile's_kinetic_energy_eV": 9.86, "potential_energy_eV": {"r²SCAN": 18.79, "r²SCAN+rVV10": 18.68, "PBEsol": 17.88, "RPBE": 18.88}, "the_methods'_spread": "1.00 eV, which is 3% of the impact's energy"}, "afterwards": {"about": "The slab was relaxed in r²SCAN to forces of 0.06 eV/Å, which can leave a few tenths of an eV of strain. The lasting energy is that of this slab, and of each atom or group that was taken out, relaxed and at rest, over the untouched slab's and the free projectile's. The other methods' are single points on r²SCAN's structures. One k-point couples the damage to its periodic images, so each method's value includes +0.02 eV, by which a shifted 2×2 mesh changes r²SCAN's on the same structures.", "lasting_energy_eV (negative is downhill)": {"r²SCAN": 5.31, "r²SCAN+rVV10": 5.18, "PBEsol": 4.26, "RPBE": 4.92}, "methods_on_its_sign": "they agree", "starting_places_with_no_like_atom_within_1_Å": "1 Ge, 1 Si and 2 Cl", "the_furthest_moves_of_over_1_Å": ["Ge from -0.61 0.45 -0.01 to -1.44 1.30 -3.89", "Cl from -0.10 -0.03 2.04 to 2.47 -2.60 1.68", "Cl from 2.68 -2.81 1.85 to 5.05 -5.09 2.13", "Cl from 5.45 -5.55 2.00 to 7.20 -7.22 1.24", "Si from -1.43 1.29 -4.08 to -1.38 1.34 -6.44", "Cl from -2.81 2.75 1.90 to -1.54 1.51 1.35"]}, "starting_structure": {"about": "36 atoms at and beneath the first contact, relaxed in r²SCAN. All places are in Cartesian Å, with x and y from the aim, and z from the host's top. The line of flight crosses x = y = 0 at z = 2.03.", "cell": [[11.067, 11.067, 0.0], [-11.067, 11.067, 0.0], [0.0, 0.0, 25.2]], "r²SCAN_gap_on_these_k-points_eV": 1.31, "atoms": ["Cl -0.10 -0.03 2.04", "Cl 5.42 -0.19 2.00", "Cl -5.65 -0.19 2.00", "Cl -0.11 5.44 1.97", "Cl -0.11 -5.63 1.97", "Cl 2.65 2.66 1.93", "Cl -2.87 -2.94 1.90", "Cl -2.81 2.75 1.90", "Cl 2.68 -2.81 1.85", "Si 2.19 3.16 0.00", "Ge -0.61 0.45 -0.01", "Si -2.33 2.22 -0.02", "Si -3.35 -2.43 -0.02", "Ge -5.10 -0.70 -0.04", "Ge 5.97 -0.70 -0.04", "Ge 0.45 4.90 -0.06", "Si 3.18 -3.34 -0.07", "Ge -1.53 -1.46 -1.21", "Ge -4.15 1.22 -1.21", "Ge 3.99 4.09 -1.22", "Si 1.41 -4.32 -1.25", "Ge 1.29 1.35 -1.28", "Si -1.40 3.97 -1.30", "Si -4.26 -4.18 -1.30", "Si 4.13 -1.58 -1.32", "Ge -0.03 -2.89 -2.53", "Si 2.73 -0.11 -2.58", "Si -0.09 2.66 -2.77", "Ge -2.83 -0.10 -2.78", "Si 1.35 -1.48 -3.93", "Ge -1.46 -4.28 -3.99", "Si 4.07 1.25 -4.02", "Si -1.43 1.29 -4.08", "Ge 1.29 4.02 -4.16", "Ge -4.25 -1.50 -4.16", "Ge -0.04 -0.13 -5.36"]}, "run_times": ["r²SCAN relaxation in VASP (160 atoms): 1,441 s on 32 vCPUs (AMD EPYC).", "single points of a free atom or molecule in VASP, in several spin states (r²SCAN) (1 atoms): 32 s on 16 vCPUs (AMD EPYC).", "a leg of a r²SCAN trajectory in VASP, 8 runs (161 atoms): 6,989 to 10,107 s each on 32 vCPUs (AMD EPYC, Intel Xeon).", "single points in VASP (r²SCAN, r²SCAN+rVV10, PBEsol, RPBE), 3 runs (160 to 161 atoms): 435 to 843 s each on 32 vCPUs (AMD EPYC).", "single points of a free atom or molecule in VASP, in several spin states (r²SCAN, r²SCAN+rVV10, PBEsol, RPBE) (1 atoms): 54 s on 16 vCPUs (AMD EPYC).", "r²SCAN relaxation in VASP, after an impact (160 atoms): 7,560 s on 32 vCPUs (AMD EPYC).", "single point in VASP (r²SCAN), 2 runs (160 atoms): 724 to 994 s each on 32 vCPUs (Intel Xeon).", "r²SCAN single point in VASP, with Bader's charges by critic2 (160 atoms): 455 s on 32 vCPUs (AMD EPYC)."]}